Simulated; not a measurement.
{"material": "amorphous Si₄₂Y₃₅Al₂₃ oxide", "family": "silicate, aluminate and oxynitride glasses", "design": {"Al": 23, "Mg": 0, "Sr": 0, "La": 0, "Y": 35, "Sc": 0, "Ta": 0, "Ti": 0, "nitrogen": 0}, "nominal_atomic_percent": {"Si": 15.5, "Y": 12.91, "Al": 8.49, "O": 63.1}, "method": "One small cell of this glass, which a learned potential quenched from the melt. r²SCAN in the DFT code relaxed the atoms without spin, in a cell whose volume the potential had set, and HSE06 was run on the result. A gap lies between a cell's highest filled and lowest empty levels at Γ, so tail and defect states count. The formation energy is from the elements' crystals and O₂ and N₂ molecules, with no correction. The quench is many orders of magnitude faster than any real melt's, and the glass has no hydrogen or pores, so a deposited film may be denser or lighter. This composition may crystallise or unmix when it is really melted.", "check_against_measurements": "None of these values has been checked against measurements.", "atoms_in_the_cell": {"Al": 7, "O": 51, "Si": 12, "Y": 11}, "shows_crystalline_order": false, "formation_energy_ev_per_atom": -3.286, "r2scan_gap_ev": 4.267, "hse06_gap_ev": 5.341, "relaxation": {"converged": true, "steps": 7, "energy_change_ev": -0.115, "largest_force_left_ev_per_angstrom": 0.025}, "structure_from_the_learned_potential": {"cubic_cell_side_angstrom": 10.272, "positions_angstrom": {"Al": [[9.199, 2.154, 1.507], [1.103, 6.563, 7.368], [1.11, 8.555, 5.062], [2.087, 1.64, 9.387], [6.494, 5.811, 8.009], [4.019, 8.359, 7.553], [7.02, 0.866, 9.291]], "O": [[6.044, 3.511, 4.155], [2.291, 5.975, 3.21], [1.181, 3.549, 4.047], [0.514, 1.757, 2.191], [1.315, 7.748, 1.338], [3.182, 6.932, 6.862], [3.802, 4.064, 0.294], [3.027, 2.135, 7.93], [6.778, 7.321, 7.155], [4.638, 1.342, 6.088], [0.844, 5.412, 0.113], [5.532, 2.396, 1.403], [7.789, 2.314, 5.455], [9.257, 3.898, 1.016], [3.337, 1.358, 0.305], [2.16, 1.296, 4.361], [2.273, 8.553, 3.7], [1.986, 4.915, 7.492], [6.92, 6.128, 9.646], [7.74, 10.218, 7.99], [8.062, 2.016, 2.89], [7.477, 4.619, 7.158], [8.467, 4.456, 3.623], [7.993, 9.298, 2.514], [1.262, 7.482, 8.886], [3.818, 7.481, 1.648], [0.366, 1.206, 6.756], [5.939, 5.629, 1.978], [6.131, 9.959, 10.259], [8.177, 1.392, 0.272], [0.826, 6.945, 5.642], [5.669, 6.44, 4.874], [9.447, 3.964, 8.7], [2.051, 9.431, 6.354], [9.023, 7.002, 3.283], [1.426, 0.101, 8.929], [4.067, 10.008, 8.228], [5.759, 1.865, 8.336], [10.003, 4.227, 6.12], [4.964, 8.741, 6.013], [3.098, 2.841, 2.473], [9.84, 9.274, 4.513], [7.468, 8.57, 4.994], [4.672, 10.041, 2.574], [4.384, 7.693, 9.15], [1.004, 2.786, 9.983], [3.771, 4.339, 5.716], [4.886, 5.077, 7.855], [9.301, 7.3, 0.17], [9.958, 9.073, 7.288], [9.517, 6.297, 7.619]], "Si": [[7.639, 3.133, 4.009], [8.602, 8.492, 3.721], [0.054, 4.045, 10.047], [3.496, 5.337, 6.989], [4.006, 2.685, 1.078], [4.381, 1.207, 7.694], [0.633, 7.038, 0.034], [1.687, 2.292, 3.151], [0.947, 10.086, 7.433], [6.199, 7.719, 5.653], [2.433, 7.417, 2.494], [9.113, 4.738, 7.342]], "Y": [[4.764, 5.968, 0.176], [3.806, 10.155, 4.503], [8.0, 5.799, 1.563], [4.112, 9.399, 0.354], [4.555, 5.089, 3.559], [8.657, 0.354, 6.095], [0.137, 5.417, 4.211], [6.598, 0.565, 1.951], [5.851, 3.242, 6.325], [8.416, 8.137, 8.591], [1.632, 2.932, 6.14]]}}, "structure_relaxed_by_dft": {"cubic_cell_side_angstrom": 10.272, "positions_angstrom": {"Al": [[9.191, 2.126, 1.495], [1.102, 6.582, 7.38], [1.111, 8.553, 5.051], [2.121, 1.641, 9.373], [6.484, 5.814, 8.033], [4.108, 8.355, 7.556], [6.99, 0.875, 9.284]], "O": [[6.058, 3.516, 4.154], [2.319, 5.95, 3.22], [1.137, 3.53, 4.054], [0.504, 1.731, 2.181], [1.318, 7.695, 1.354], [3.242, 6.946, 6.864], [3.754, 4.068, 0.3], [3.032, 2.116, 7.889], [6.749, 7.324, 7.179], [4.669, 1.354, 6.05], [0.816, 5.397, 0.113], [5.501, 2.438, 1.459], [7.811, 2.331, 5.45], [9.255, 3.865, 1.012], [3.363, 1.356, 0.29], [2.133, 1.3, 4.377], [2.281, 8.53, 3.696], [1.993, 4.937, 7.467], [6.927, 6.135, 9.661], [7.702, 10.214, 7.98], [8.063, 2.026, 2.886], [7.48, 4.655, 7.151], [8.458, 4.48, 3.612], [7.952, 9.309, 2.561], [1.307, 7.455, 8.916], [3.836, 7.468, 1.667], [0.348, 1.197, 6.78], [5.946, 5.613, 1.965], [6.087, 9.995, 10.269], [8.161, 1.369, 0.264], [0.836, 6.949, 5.653], [5.707, 6.455, 4.859], [9.416, 3.951, 8.703], [2.021, 9.442, 6.337], [9.067, 7.012, 3.269], [1.464, 0.085, 8.93], [4.091, 10.008, 8.201], [5.754, 1.874, 8.317], [9.99, 4.238, 6.123], [4.998, 8.759, 5.985], [3.057, 2.82, 2.467], [9.853, 9.284, 4.509], [7.507, 8.56, 5.026], [4.637, 10.06, 2.569], [4.431, 7.706, 9.16], [1.0, 2.771, 9.936], [3.786, 4.347, 5.709], [4.882, 5.076, 7.872], [9.309, 7.328, 0.169], [9.943, 9.07, 7.326], [9.532, 6.305, 7.658]], "Si": [[7.654, 3.14, 3.996], [8.623, 8.498, 3.719], [0.047, 4.02, 10.044], [3.507, 5.349, 6.978], [3.985, 2.69, 1.092], [4.395, 1.203, 7.651], [0.627, 7.019, 0.043], [1.662, 2.281, 3.153], [0.942, 10.072, 7.445], [6.225, 7.724, 5.655], [2.451, 7.384, 2.499], [9.109, 4.764, 7.357]], "Y": [[4.738, 5.944, 0.179], [3.783, 10.148, 4.471], [7.991, 5.791, 1.565], [4.077, 9.402, 0.345], [4.58, 5.108, 3.557], [8.652, 0.352, 6.098], [0.136, 5.419, 4.2], [6.564, 0.594, 1.951], [5.857, 3.259, 6.31], [8.387, 8.14, 8.621], [1.607, 2.925, 6.135]]}}, "run_times": ["a learned potential's quench at 7 K/ps in LAMMPS, 4 melts to a run, 4 runs (401 atoms): 2,338 to 3,444 s each on 4 vCPUs (AMD EPYC).", "a learned potential's quench of 6 small cells in LAMMPS (81 atoms): 243 s on 4 vCPUs (AMD EPYC).", "r²SCAN relaxation, 6 runs (79 to 81 atoms): 27 to 67 s each on 16 vCPUs (AMD EPYC, Intel Xeon).", "r²SCAN single point, 6 runs (79 to 81 atoms): 7 to 13 s each on 16 vCPUs (Intel Xeon).", "HSE06 single point, 6 runs (79 to 81 atoms): 12 to 32 s each on 16 vCPUs (AMD EPYC, Intel Xeon)."]}